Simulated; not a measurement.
{"subject": "Segregation of Ag to the Σ7 (321)[-111] symmetric tilt boundary of Ir (fcc)", "series": ["Guests at the Σ7 (321)[-111] symmetric tilt boundary of Ir (fcc), in which the guest changes", "Ag at the grain boundaries of Ir (fcc), in which the boundary changes", "Ag at the Σ7 (321)[-111] symmetric tilt boundary of fcc metals, in which the host changes"], "method": "Plane-wave PAW r²SCAN, at a cutoff of 570 eV, with no spin–orbit coupling, zero-point energy or entropy. The periodic cell has 144 sites and one guest for every 0.83 nm² of the boundary, 8.6 Å from its images. Its size is fixed, and its second boundary, whose atoms are held, is 12.6 Å away. The learned potential PET-MAD proposed forms at the boundary from 22 starts. r²SCAN relaxed 7 of those forms, mostly the likeliest to be lowest. The perfect crystal, in a cell of 108 sites, was searched likewise. The starts had the guest both on sites and in holes, and an atom that it replaces goes to the perfect crystal. A guest beside a vacancy wasn't tried, and a large one may lie lower there. Relaxations ran to 0.015 eV/Å, looser than the program's default, on 5 k-points with a Gaussian smearing of 0.25 eV. Each energy is a single point on 29 k-points, at a smearing of 0.15 eV, with a search for lower electronic states, extrapolated to no smearing. In those the program solves a few k-points and interpolates to the rest, which isn't its default, and the search's trials take a coarser mesh. The other cells' meshes are about as dense. The other methods are such single points on r²SCAN's lowest structures, scaled to their own volume of Ir: PBEsol (330 eV, lengths × 0.9959) and RPBE (330 eV, lengths × 1.011). Neighbours are an element's atoms up to 1.25 times as far as its nearest. A segregation energy is a form's energy less that of the guest's lowest form in the perfect crystal, so a negative one means that the boundary binds it. Whether the guest would dissolve or precipitate isn't tested.", "known_errors": "In our tests on 14 cases in metals, twice the area moved the lowest segregation energy by 0.04 eV on average (6% of the mean size, and at most 0.20 eV), and the change in the work of separation by 0.05 eV on average (5% of the mean size, and at most 0.39 eV). Harder searches on other potentials found a form over 0.05 eV lower, in the bulk or at the boundary, in none of 40 random cases, and on the faces in 1 of 40.", "lab_check": "This sort missed its lab check, of segregation energies in metals. Differences between guests' enthalpies in one metal were off by 0.43 eV, or 139% of their measured size. The median of three of our higher-energy boundaries stood for a polycrystal. Ours is the lowest site's energy at 0 K, while a measurement is made hot, and averages over many sites.", "clean_boundary": {"method": "r²SCAN", "crystal": "fcc", "sigma": 7, "disorientation_deg": 38.21, "energy_J_m2": 1.521, "excess_volume_A": 0.28, "work_of_separation_J_m2": 4.77, "roomiest_hole_radius_A": 2.17, "roomiest_hole_radius_in_the_bulk_A": 1.92, "repeat_in_coincidence_cells": 1, "found_by": "A search of 1,725 trials on interatomic potentials, ranked by the learned PET-MAD, varied the grains' slide, the boundary's number of atoms and its repeat, at the crystal's composition. r²SCAN relaxed the lowest candidates, and this is the lowest of those that ended soundly, or the simplest that ties with it."}, "in_the_perfect_crystal": [{"form": "in place of Ir", "r²SCAN": {"site_without_the_guest": {"neighbours": "12 Ir at a mean 2.72 Å", "Voronoi_volume_A3": 14.2}, "guest_to_neighbours_A": {"Ir": [2.76, 2.76, 2.76, 2.76, 2.76, 2.76, 2.76, 2.76, 2.76, 2.76, 2.76, 2.76]}, "guest_Voronoi_volume_A3": 14.9, "largest_move_of_the_host_A": 0.04, "guest_Bader_charge_e": 0.2}}], "at_the_boundary": [{"form": "in place of Ir, 1.4 Å from the plane", "such_places_per_nm2": 7.23, "r²SCAN": {"site_without_the_guest": {"neighbours": "11 Ir at a mean 2.73 Å", "Voronoi_volume_A3": 15.2}, "guest_to_neighbours_A": {"Ir": [2.62, 2.68, 2.71, 2.71, 2.75, 2.81, 2.81, 2.87, 2.88, 2.9, 2.97]}, "guest_Voronoi_volume_A3": 16.2, "largest_move_of_the_host_A": 0.19, "guest_Bader_charge_e": 0.18, "segregation_energy_eV": -0.41}}, {"form": "in place of Ir, 2.0 Å from the plane", "such_places_per_nm2": 7.23, "r²SCAN": {"site_without_the_guest": {"neighbours": "12 Ir at a mean 2.78 Å", "Voronoi_volume_A3": 15.1}, "guest_to_neighbours_A": {"Ir": [2.69, 2.71, 2.74, 2.75, 2.77, 2.78, 2.8, 2.81, 2.82, 2.83, 2.94, 3.22]}, "guest_Voronoi_volume_A3": 16.0, "largest_move_of_the_host_A": 0.08, "guest_Bader_charge_e": 0.22, "segregation_energy_eV": -0.36}}, {"form": "in place of Ir, 3.5 Å from the plane", "such_places_per_nm2": 7.23, "r²SCAN": {"site_without_the_guest": {"neighbours": "12 Ir at a mean 2.73 Å", "Voronoi_volume_A3": 14.4}, "guest_to_neighbours_A": {"Ir": [2.74, 2.75, 2.76, 2.76, 2.76, 2.77, 2.77, 2.79, 2.81, 2.81, 2.81, 2.84]}, "guest_Voronoi_volume_A3": 15.2, "largest_move_of_the_host_A": 0.09, "guest_Bader_charge_e": 0.2, "segregation_energy_eV": -0.31}}, {"form": "in place of Ir, 0.9 Å from the plane (the roomiest site)", "such_places_per_nm2": 7.23, "r²SCAN": {"site_without_the_guest": {"neighbours": "10 Ir at a mean 2.72 Å", "Voronoi_volume_A3": 15.6}, "guest_to_neighbours_A": {"Ir": [2.56, 2.62, 2.66, 2.71, 2.73, 2.81, 2.84, 2.87, 2.96, 3.0, 3.18]}, "guest_Voronoi_volume_A3": 16.5, "largest_move_of_the_host_A": 0.13, "guest_Bader_charge_e": 0.21, "segregation_energy_eV": -0.29}}, {"form": "in place of Ir, 2.5 Å from the plane", "such_places_per_nm2": 7.23, "r²SCAN": {"site_without_the_guest": {"neighbours": "11 Ir at a mean 2.70 Å", "Voronoi_volume_A3": 14.7}, "guest_to_neighbours_A": {"Ir": [2.67, 2.68, 2.7, 2.72, 2.73, 2.76, 2.76, 2.76, 2.79, 2.81, 2.83]}, "guest_Voronoi_volume_A3": 15.5, "largest_move_of_the_host_A": 0.08, "guest_Bader_charge_e": 0.2, "segregation_energy_eV": -0.17}}, {"form": "in place of Ir, 0.5 Å from the plane", "such_places_per_nm2": 7.23, "r²SCAN": {"site_without_the_guest": {"neighbours": "9 Ir at a mean 2.62 Å", "Voronoi_volume_A3": 14.7}, "guest_to_neighbours_A": {"Ir": [2.58, 2.64, 2.69, 2.69, 2.69, 2.7, 2.72, 2.73, 2.8]}, "guest_Voronoi_volume_A3": 15.9, "largest_move_of_the_host_A": 0.2, "guest_Bader_charge_e": 0.12, "segregation_energy_eV": -0.04}}, {"form": "in place of Ir, 3.0 Å from the plane (the tightest site)", "such_places_per_nm2": 7.23, "r²SCAN": {"site_without_the_guest": {"neighbours": "12 Ir at a mean 2.70 Å", "Voronoi_volume_A3": 14.0}, "guest_to_neighbours_A": {"Ir": [2.66, 2.71, 2.71, 2.73, 2.73, 2.73, 2.74, 2.75, 2.76, 2.77, 2.79, 2.85]}, "guest_Voronoi_volume_A3": 14.6, "largest_move_of_the_host_A": 0.07, "guest_Bader_charge_e": 0.2, "segregation_energy_eV": 0.18}}], "lowest_form": {"segregation_energy_eV": {"r²SCAN": -0.41, "PBEsol": -0.4, "RPBE": -0.4}, "agreement": "The methods agree on the sign. In r²SCAN, PBEsol and RPBE the boundary binds the guest. They span 0.01 eV, or 2% of the largest."}, "cohesion": {"method": "The cell is parted at the weakest cut that was found for the clean boundary (others may be as weak) by 13 Å of vacuum, with a dipole correction, and relaxed. The change in the work of separation is the guest's energy on the faces less that in its lowest form at the boundary (Rice and Wang's measure), so a positive one strengthens it and a negative one embrittles it. This is ideal brittle parting, with no plasticity, and it matters only as far as the guest gathers there. r²SCAN relaxed 3 of the potential's forms on the faces. Some places that would also draw an added Ir atom out of the perfect crystal aren't counted for an added guest.", "lab_check": "This sort passed its lab check, of the sign of a guest's effect on cohesion in metals. Most of those measurements are loose, and the size of the change is unchecked.", "with_the_guest_in_its_lowest_form_on_or_just_under_either_face": {"form": "in place of Ir, 0.3 Å beyond the outermost plane of a face", "r²SCAN": {"site_without_the_guest": {"neighbours": "6 Ir at a mean 2.62 Å"}, "guest_off_that_site_A": 0.34, "guest_to_neighbours_A": {"Ir": [2.8, 2.8, 2.85, 2.85, 2.87, 2.88]}, "largest_move_of_the_host_A": 0.1, "guest_Bader_charge_e": 0.21, "change_in_work_function_eV": -0.14, "segregation_energy_eV": -2.32}, "change_in_work_of_separation_eV_per_guest": {"r²SCAN": -1.9, "PBEsol": -1.92, "RPBE": -1.9}, "at_this_coverage": {"r²SCAN": {"J_m2": -0.37, "percent_of_the_clean_work": -7.7}}, "agreement": "The methods agree on the sign. In r²SCAN, PBEsol and RPBE it lowers the work of separation of the boundary. They span 0.02 eV, or 1% of the largest."}, "with_the_guest_left_where_that_cut_finds_it": {"form": "in place of Ir, in the outermost plane of a face", "r²SCAN": {"site_without_the_guest": {"neighbours": "9 Ir at a mean 2.68 Å"}, "guest_off_that_site_A": 1.03, "guest_to_neighbours_A": {"Ir": [2.74, 2.76, 2.85, 2.86, 2.9, 2.93, 3.36]}, "largest_move_of_the_host_A": 0.17, "guest_Bader_charge_e": 0.21, "change_in_work_function_eV": -0.02, "segregation_energy_eV": -1.6}, "change_in_work_of_separation_eV_per_guest": {"r²SCAN": -1.19, "PBEsol": -1.07, "RPBE": -1.17}, "at_this_coverage": {"r²SCAN": {"J_m2": -0.23, "percent_of_the_clean_work": -4.8}}, "agreement": "The methods agree on the sign. In r²SCAN, PBEsol and RPBE it lowers the work of this parting, which isn't the easiest. They span 0.12 eV, or 10% of the largest."}}, "structure": {"about": "The lowest form at the boundary, relaxed in r²SCAN, in Å, from the guest outwards. The boundary is normal to z.", "cell": [[8.88, -4.153, 0.0], [2.22, 8.306, 0.0], [0.0, 0.0, 25.233]], "atoms": "Ag 0.00 0.00 0.00; Ir 1.18 -1.37 1.90; Ir -0.02 2.61 -0.64; Ir 2.19 1.08 -1.18; Ir -2.22 -1.35 0.79; Ir -2.45 1.17 0.47; Ir -0.06 0.77 -2.70; Ir 2.20 -1.63 -0.63; Ir 1.06 1.26 2.35; Ir -2.30 -0.42 -1.67; Ir -0.05 -1.92 -2.18; Ir -0.15 -2.93 0.44; Ir -1.06 2.78 1.85; Ir 2.24 2.84 0.78; Ir -1.09 -1.64 3.28; Ir -2.25 2.24 -2.13; Ir 2.16 -0.72 -3.17; Ir -2.27 -3.08 -1.16; Ir -1.13 1.03 3.80; Ir 3.33 -0.08 2.75; Ir -3.33 -0.09 2.75; Ir 4.27 1.19 0.45; Ir 1.09 -0.45 4.33; Ir -2.25 4.08 -0.07; Ir -0.05 3.43 -3.19; Ir 4.45 -1.32 0.80; Ir 4.39 -0.42 -1.64; Ir 2.17 1.95 -3.72; Ir 2.20 -4.22 -0.06; Ir -4.51 1.06 -1.16; Ir -4.47 -1.62 -0.63; Ir -2.27 0.47 -4.22; Ir -0.04 -1.02 -4.71; Ir 2.16 -3.40 -2.67; Ir -0.04 -4.57 -1.65; Ir -2.27 -2.20 -3.72; Ir 3.21 -2.98 2.24; Ir 1.10 4.06 2.75; Ir 1.09 -3.13 3.82; Ir -3.47 -3.00 2.22; Ir -3.32 2.51 3.28; Ir 3.33 2.52 3.28; Ir 4.40 2.25 -2.14; Ir 1.09 2.22 4.85; Ir -0.06 1.64 -5.26; Ir -4.50 -0.73 -3.19; Ir -0.05 -3.68 -4.23; Ir -1.13 3.71 4.30; Ir -1.13 -0.75 5.84; Ir -2.27 4.91 -2.67; Ir -2.26 3.13 -4.71; Ir 4.39 0.47 -4.22; Ir 2.18 0.15 -5.74; Ir 3.32 -1.93 4.81; Ir 4.38 -2.20 -3.72; Ir -3.34 -1.93 4.81; Ir 2.16 -2.51 -5.25; Ir 3.31 0.73 5.34; Ir -3.35 0.73 5.34; Ir -1.14 -3.42 5.33; Ir 3.36 -5.50 1.87; Ir -1.14 1.93 6.38; Ir -2.26 -1.33 -6.25; Ir 1.08 -2.23 6.39; Ir 1.08 0.45 6.90; Ir 3.32 -4.60 4.32; Ir -0.05 4.30 -5.75; Ir 2.18 2.83 -6.25; Ir -3.35 5.19 3.82; Ir -2.27 1.34 -6.78; Ir -4.48 0.15 -5.74; Ir -0.04 -0.14 -7.29; Ir 2.18 -5.17 -4.71; Ir -0.05 -2.81 -6.79; Ir -4.50 -2.52 -5.26; Ir -3.35 3.40 5.84; Ir 1.09 -4.90 5.84; Ir 4.40 -1.33 -6.25; Ir 1.09 3.12 7.37; Ir 3.31 -1.04 7.37; Ir -3.35 -1.04 7.37; Ir 4.39 1.34 -6.78; Ir -0.05 2.52 -7.81; Ir 2.17 -1.63 -7.81; Ir -1.14 4.60 6.88; Ir -1.15 -2.53 7.92; Ir -1.14 0.13 8.40; Ir 3.30 -3.70 6.89; Ir -2.26 4.02 -7.29; Ir 2.17 1.03 -8.31; Ir 3.29 1.62 7.92; Ir 2.18 -4.29 -7.29; Ir -3.37 1.62 7.92; Ir 1.08 -1.35 8.91; Ir -2.26 -0.44 -8.82; Ir -4.49 -1.63 -7.82; Ir -2.27 -3.12 -8.31; Ir 1.08 -4.02 8.40; Ir -1.13 2.81 8.91; Ir -3.36 6.08 6.38; Ir -4.49 1.04 -8.31; Ir -0.07 -1.93 -9.33; Ir 1.08 1.33 9.44; Ir -2.29 2.23 -9.33; Ir 4.40 -0.44 -8.82; Ir -0.06 0.68 -9.88; Ir -0.04 -4.59 -8.82; Ir -3.36 4.29 8.40; Ir 3.30 -2.82 9.44; Ir -3.36 -2.82 9.44; Ir 3.30 -0.15 9.95; Ir -3.36 -0.15 9.95; Ir 4.37 2.23 -9.33; Ir 2.29 -0.58 -10.40; Ir -1.15 -1.64 10.48; Ir 2.16 -3.48 -9.88; Ir 1.08 4.01 9.96; Ir 3.30 -5.50 8.91; Ir 0.07 3.58 -10.40; Ir -1.15 1.03 10.97; Ir 2.12 1.94 -10.75; Ir -2.32 -2.22 -10.75; Ir -2.28 4.83 -9.88; Ir 3.29 2.51 10.48; Ir -3.37 2.51 10.48; Ir -4.37 -0.58 -10.40; Ir 1.07 -3.12 10.97; Ir 1.08 -0.44 11.48; Ir 4.34 -2.22 -10.75; Ir -1.21 1.94 -11.82; Ir 1.01 -2.22 -11.82; Ir -1.14 3.71 11.48; Ir -1.04 -0.58 -12.17; Ir 1.04 2.23 11.99; Ir 3.26 -1.93 11.99; Ir -3.37 5.18 10.97; Ir -3.40 -1.93 11.99; Ir 3.30 -4.60 11.48; Ir 3.27 0.68 12.54; Ir -3.39 0.68 12.54; Ir -1.17 -3.48 12.54; Ir -3.26 3.58 -12.17; Ir 1.18 -4.73 -12.17; Ir 5.45 1.94 -11.82"}, "run_times": ["relaxations with the learned potential PET-MAD, which propose the guest's sites, 3 runs (108 to 144 atoms): 165 to 192 s each on 16 vCPUs (AMD EPYC, Intel Xeon).", "r²SCAN relaxation, 4 runs (108 to 109 atoms): 135 to 880 s each on 8 vCPUs (AMD EPYC).", "r²SCAN single point, with a search for lower electronic states, in the DFT code, 2 runs (108 to 144 atoms): 302 to 1,833 s each on 16 vCPUs (AMD EPYC).", "r²SCAN single point, with a search for lower electronic states, in the DFT code, 2 runs (108 to 144 atoms): 45 to 102 s each on one H200.", "PBEsol stresses of the perfect crystal, for its lattice, in the DFT code (1 atoms): 5 s on 16 vCPUs (AMD EPYC).", "PBEsol single point, with a search for lower electronic states, in the DFT code, 2 runs (108 atoms): 139 to 266 s each on 8 vCPUs (AMD EPYC).", "RPBE stresses of the perfect crystal, for its lattice, in the DFT code (1 atoms): 5 s on 16 vCPUs (AMD EPYC).", "RPBE single point, with a search for lower electronic states, in the DFT code, 2 runs (108 atoms): 145 to 245 s each on 8 vCPUs (AMD EPYC).", "r²SCAN relaxation, 12 runs (144 to 145 atoms): 319 to 1,094 s each on 16 vCPUs (AMD EPYC, AMD EPYC 9755, Intel Xeon).", "r²SCAN single point, with a search for lower electronic states, in the DFT code, 9 runs (144 atoms): 59 to 120 s each on one H100.", "PBEsol single point, with a search for lower electronic states, in the DFT code, 3 runs (144 atoms): 26 to 30 s each on one H100.", "PBEsol single point, with a search for lower electronic states, in the DFT code, 2 runs (144 atoms): 26 to 38 s each on one H200.", "RPBE single point, with a search for lower electronic states, in the DFT code, 3 runs (144 atoms): 25 to 32 s each on one H100.", "RPBE single point, with a search for lower electronic states, in the DFT code, 2 runs (144 atoms): 22 to 40 s each on one H200.", "r²SCAN relaxation (144 atoms): 23 s on one H200.", "r²SCAN relaxation (144 atoms): 24 s on one H100."]}